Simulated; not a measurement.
{"formula": "Cu3TaTeSe3", "space_group": "R3m", "property": "elastic stiffness", "method": {"name": "r²SCAN, from the stresses under strains of about 1% with the atoms relaxed, at 0 K", "program": "dft", "known_error": "In our tests of r²SCAN on semiconductors and insulators without moments, the bulk modulus was typically 6% from the measured one (167 crystals), and the shear modulus 4%, mostly too high (57)."}, "notes": ["The constants are the independent ones, in Voigt's notation, with x along a and y in the plane of a and b.", "The first three moduli are a polycrystal's, as Hill's means of Reuss's and Voigt's bounds, and they give the sound speeds and the Debye temperature. The hydrostatic bulk modulus is a single crystal's, in the limit of zero pressure. The minimum conductivity is Cahill's estimate of what vibrations alone would carry in the same solid fully disordered, at high temperature, and isn't the crystal's.", "An elastically stable crystal can still have unstable vibrations.", "The values leave out spin–orbit coupling.", "The remaining notes are on the crystal's structure and ground state.", "r²SCAN puts Cu's and Ag's filled d levels too high, so such a compound's gap is typically 0.6 to 1.1 eV too narrow, and can close."], "values": {"bulk_modulus_GPa": 37.4, "shear_modulus_GPa": 24.5, "young_modulus_GPa": 60.3, "poisson_ratio": 0.23, "elastically_stable": true, "elastic_constants_GPa": {"C11": 66.1, "C12": 18.7, "C13": 24.6, "C33": 69.0, "C44": 27.8, "C14": 2.6}, "density_g_per_cm3": 6.45, "hydrostatic_bulk_modulus_GPa": 37.3, "bulk_modulus_bounds_GPa": [37.3, 37.4], "shear_modulus_bounds_GPa": [24.2, 24.7], "universal_anisotropy_index": 0.12, "bulk_over_shear_modulus": 1.53, "young_moduli_along_x_y_z_GPa": [55.3, 55.3, 54.7], "linear_compressibilities_along_x_y_z_per_TPa": [9.57, 9.57, 7.67], "longitudinal_sound_speed_km_per_s": 3.29, "transverse_sound_speed_km_per_s": 1.95, "mean_sound_speed_km_per_s": 2.16, "debye_temperature_K": 224, "minimum_lattice_thermal_conductivity_W_per_m_K": 0.49}, "structure": {"cell": {"a": 8.197, "c": 9.766}, "sites": [["Cu", "9b", 0.1654, 0.8346, 0], ["Ta", "3a", 0, 0, 0.1674], ["Te", "3a", 0, 0, 0.4388], ["Se", "9b", 0.1716, 0.8284, 0.7498]], "relaxed_in": "r²SCAN", "starting_structure": "a guess, made by putting other elements into another crystal's structure, and relaxing or resizing it with learned potentials"}, "ground_state": {"method": "r²SCAN", "program": "dft", "energy_above_hull_meV_per_atom": 0, "magnetic_order": "none"}, "run_times": {"this_property": ["r²SCAN relaxation in a fixed cell for the elastic constants, 4 runs (8 atoms, 108 k-points): from 14 s to 20 s (both of those: 5 steps) on 16 vCPUs (AMD EPYC), summing to 67 s.", "r²SCAN relaxation in a fixed cell for the elastic constants (8 atoms, 108 k-points, 2 steps): 20 s on 4 vCPUs (AMD EPYC).", "Together these used 19 vCPU-minutes."]}}